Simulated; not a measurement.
{"material": "P4₂/mnm RuO₂(110) on I-42m Cu₂CdGeTe₄(001)", "family": "metals on semiconductors and insulators", "design": {"substrate": "Cu2CdGeTe4", "film": "RuO2", "fit": 1}, "method": "One abrupt interface between two stoichiometric slabs in vacuum, at 0 K, with the film strained to the substrate. Each crystal was relaxed beforehand in r²SCAN+rVV10 in VASP. The learned potential PET-MAD ranked its faces and endings, and with D3 chose the arrangement, and but for a ferromagnet set the film's thinning and inner displacements and each slab's far face, which DFT holds as they are. r²SCAN+rVV10 in our DFT code (PAW, 480 eV, dipole correction) relaxed up to 6 Å on each side of the interface, and the same atoms of each slab alone, for up to three pairs of endings. The values are those of the pair with the highest work of separation less what its two cuts cost in the potential. Band edges are those of the unstrained bulk crystals in HSE06, plus any spin–orbit shift from r²SCAN in VASP, lined up by the atoms' potentials in each slab's middle, and followed to the interface along any field there.", "check_against_measurements": {"summary": "The barriers were compared with published measurements on 249 pairs, whatever face was measured and with a pair's two barriers related by its measured gap, and were 0.45 eV off for electrons and 0.53 for holes (root mean square), with the largest misses on wide gaps. Their differences between two substrates under one metal beat predicting none, though for electrons only narrowly without the gaps of over 5 eV, but those between two metals on one substrate didn't: they were 0.44 eV off against 0.38, though 70% of those measured at 0.2 eV or more had the right sign. The works were compared with those of 62 pairs, mostly from liquid drops on ceramics or glass and then raised by 28% (the median by which the solid metals' calculated surface energies exceed their liquids' measured surface tensions), and were 0.76 J/m² too high on average, most of all on nitrides, SiC and diamond, and their differences were worse than predicting none (1.04 against 0.54 J/m²). The dipole is unchecked. Where two metals' barriers were calculated to differ by 0.65 eV or more, the measured difference was typically a third of that, so a ranking of metals is the calculation's, and may not hold in real contacts. The 25 electron barriers that were calculated at 0.6 eV or less, with 1.5 eV or more for holes, were 0.5 eV too low on average. About a fifth of the library was added after this comparison: most of its magnets, ordered alloys and semimetals, every crystal of over 24 atoms, and those with Pr, Nd or a noble gas. Eleven electron barriers with those metals, seven of them Cr's, were then 0.77 eV off, or 0.43 without Cr on BN, which was 2.2 eV too low. Three more were stopped unfinished.", "properties": {"electron barrier": {"bar": "missed, with an error in a change of substrate of 0.63 eV, against a bar of 0.40 and 1.31 for predicting no change", "least_change_taken_as_resolved": "0.65 eV"}, "hole barrier": {"bar": "missed, with an error in a change of substrate of 0.80 eV, against a bar of 0.40 and 1.71 for predicting no change", "least_change_taken_as_resolved": "0.8 eV"}}, "failed": {"a barrier's change between two metals on one substrate": "an error of 0.44 eV, against a bar of 0.40 and 0.38 for predicting no change", "work of separation": "an error in a change of 1.04 J/m², against a bar of 0.45 and 0.54 for predicting no change"}}, "warnings": ["Spin–orbit coupling may close or invert Cu₂CdGeTe₄'s gap, which these edges don't allow for, so they may be out by a few tenths of an eV.", "Nothing tests whether the two crystals would react, or whether this interface could be grown. Other faces, endings or oxygen contents can give very different values."], "caution": "Some of these results are doubtful; see the notes after them.", "substrate": {"formula": "Cu2CdGeTe4", "space_group": "I-42m", "lattice_lengths_A": [6.153, 6.153, 11.938], "face": "(001)", "cells_in_the_ending": 1, "outer_planes_before_relaxing": "Cu, Te₂ at 1.3 Å, CdGe at 3.0 Å", "hse06_gap_eV": 0.53, "spin_orbit_coupling_included": true, "bare_ionisation_energy_eV": 4.84, "bare_electron_affinity_eV": 4.32}, "film": {"formula": "RuO2", "space_group": "P4_2/mnm", "lattice_lengths_A": [4.469, 4.469, 3.11], "face": "(110)", "cells_in_the_ending": 1, "outer_planes_before_relaxing": "O, Ru₂O₂ at 1.2 Å, O at 2.5 Å", "bare_work_function_eV": 5.49}, "fit": "2 cells of RuO₂(110) on 1 of Cu₂CdGeTe₄(001), with [001] along [100], in 37.9 Å² and 80 atoms; the film is strained by −1.1% and −2.6% in the plane and +0.7% along its normal", "values": {"electron_barrier_eV": 0.14, "hole_barrier_eV": 0.39, "work_of_separation_J_per_m2": 0.87, "shortest_distance_across_A": 1.9, "interface_dipole_eV": 1.04}, "standard_errors": {"electron_barrier_eV": 0.2, "hole_barrier_eV": 0.2}, "definitions": {"electron_barrier_eV": "The substrate's conduction edge less the Fermi level.", "hole_barrier_eV": "The Fermi level less the substrate's valence edge.", "work_of_separation_J_per_m2": "The energy to part the interface into two relaxed slabs, with the film still strained.", "shortest_distance_across_A": "The shortest distance between an atom of the substrate and one of the film.", "interface_dipole_eV": "How far joining raises the film's levels against the substrate's, from where a common vacuum level puts them.", "standard_errors": "Rough allowances for tied endings, a field in a slab or charge in r²SCAN's bands. They aren't statistical, and leave out the method's own error."}, "search": ["the learned potential PET-MAD, with D3's dispersion, relaxed 32 placings, and has a work of separation of 0.88 J/m² for this one", "Cu₂CdGeTe₄ ends, before relaxing and in one cell of its face, in Cu, Te₂ at 1.3 Å, CdGe at 3.0 Å", "RuO₂ ends, before relaxing and in one cell of its face, in O, Ru₂O₂ at 1.2 Å, O at 2.5 Å"], "other_endings": [], "bonding": "shortest distance across 1.90 Å (O–Cu, the film's atom first); contacts within 1.17 times their covalent radii and 0.7 Å of both atoms' shortest: O–Cu 2.6 per nm² at 1.90 Å, O–Te 2.6 per nm² at 2.00 Å, Ru–Te 2.6 per nm² at 2.73 Å", "structure": {"cell_A": [[6.153, 0.0, 0.0], [0.0, 6.153, 0.0], [0.0, 0.0, 48.0]], "symbols": "Cu Te Te Cd Ge Te Te Cu Cu Te Te Cd Ge Te Te Cu Cu Te Te Cd Ge Te Te Cu Cu Te Te Cd Ge Te Te Cu O Ru Ru O O O O Ru Ru O O O O Ru Ru O O O O Ru Ru O O O O Ru Ru O O O O Ru Ru O O O O Ru Ru O O O O Ru Ru O O O", "substrate_atoms": 32, "positions_from_the_learned_potential_A": [[3.08, 0.03, 6.63], [1.26, 4.59, 6.67], [4.93, 1.58, 6.67], [3.07, 3.07, 8.25], [6.15, 6.15, 8.36], [4.67, 4.69, 9.97], [1.47, 1.46, 9.97], [0.0, 3.08, 11.3], [3.08, 0.0, 11.3], [4.53, 1.63, 12.64], [1.63, 4.53, 12.64], [0.0, 0.0, 14.29], [3.08, 3.08, 14.29], [1.63, 1.63, 15.93], [4.53, 4.53, 15.93], [3.08, 0.0, 17.27], [0.0, 3.08, 17.27], [1.45, 4.7, 18.61], [4.7, 1.45, 18.61], [3.08, 3.08, 20.26], [0.0, 0.0, 20.26], [4.7, 4.7, 21.9], [1.45, 1.45, 21.9], [0.0, 3.08, 23.24], [3.08, 0.0, 23.24], [4.53, 1.61, 24.55], [1.66, 4.5, 24.63], [0.14, 0.05, 26.23], [3.34, 3.2, 26.31], [1.15, 2.34, 27.61], [4.19, 5.33, 27.91], [4.72, 2.95, 28.3], [4.49, 4.37, 41.37], [4.49, 1.3, 40.06], [2.95, 4.37, 40.25], [2.95, 0.12, 40.21], [2.95, 2.47, 40.21], [4.49, 4.37, 38.95], [4.49, 1.3, 38.19], [4.49, 4.38, 37.0], [2.96, 1.3, 36.96], [2.96, 3.19, 36.98], [2.96, 5.56, 36.99], [4.49, 1.3, 35.73], [4.49, 4.38, 35.04], [4.49, 1.31, 33.8], [2.97, 4.38, 33.8], [2.96, 0.12, 33.78], [2.96, 2.49, 33.81], [4.49, 4.35, 32.53], [4.49, 1.37, 31.86], [4.49, 4.46, 30.56], [2.96, 1.37, 30.63], [2.93, 3.26, 30.53], [2.93, 5.64, 30.68], [4.5, 1.35, 29.28], [1.42, 4.37, 41.37], [1.41, 1.3, 40.06], [6.03, 4.37, 40.25], [6.03, 0.12, 40.21], [6.03, 2.47, 40.21], [1.42, 4.37, 38.95], [1.42, 1.3, 38.19], [1.42, 4.38, 37.0], [6.03, 1.3, 36.96], [6.03, 3.19, 36.98], [6.03, 5.56, 36.99], [1.42, 1.3, 35.73], [1.42, 4.38, 35.04], [1.42, 1.31, 33.8], [6.02, 4.38, 33.8], [6.03, 0.12, 33.78], [6.03, 2.49, 33.82], [1.42, 4.37, 32.6], [1.42, 1.37, 31.86], [1.41, 4.44, 30.73], [6.03, 1.36, 30.65], [6.05, 3.25, 30.56], [6.05, 5.63, 30.65], [1.42, 1.24, 29.29]], "relaxed_positions_A": [[3.08, 0.03, 6.63], [1.26, 4.59, 6.67], [4.93, 1.58, 6.67], [3.07, 3.07, 8.25], [6.15, 6.15, 8.36], [4.67, 4.69, 9.97], [1.47, 1.46, 9.97], [0.0, 3.08, 11.3], [3.08, 0.0, 11.3], [4.53, 1.63, 12.64], [1.63, 4.53, 12.64], [0.0, 0.0, 14.29], [3.08, 3.08, 14.29], [1.63, 1.63, 15.93], [4.53, 4.53, 15.93], [3.08, 0.0, 17.27], [0.0, 3.08, 17.27], [1.45, 4.7, 18.61], [4.7, 1.45, 18.61], [3.08, 3.08, 20.26], [0.0, 0.0, 20.26], [4.7, 4.7, 21.9], [1.45, 1.45, 21.9], [0.0, 3.08, 23.24], [3.08, 0.0, 23.24], [4.54, 1.59, 24.54], [1.68, 4.47, 24.64], [0.15, 0.04, 26.2], [3.39, 3.19, 26.33], [1.15, 2.33, 27.6], [4.22, 5.41, 27.96], [4.76, 2.98, 28.31], [4.49, 4.38, 41.36], [4.48, 1.31, 40.06], [2.95, 4.38, 40.24], [2.94, 0.13, 40.2], [2.94, 2.48, 40.2], [4.48, 4.38, 38.94], [4.49, 1.31, 38.18], [4.49, 4.39, 37.0], [2.95, 1.31, 36.96], [2.95, 3.2, 36.98], [2.95, 5.57, 36.98], [4.49, 1.31, 35.73], [4.49, 4.39, 35.04], [4.49, 1.31, 33.79], [2.96, 4.39, 33.79], [2.95, 0.12, 33.77], [2.95, 2.5, 33.81], [4.49, 4.37, 32.52], [4.49, 1.39, 31.86], [4.48, 4.49, 30.53], [2.96, 1.4, 30.63], [2.92, 3.28, 30.52], [2.92, 5.68, 30.69], [4.49, 1.37, 29.28], [1.41, 4.38, 41.36], [1.41, 1.31, 40.06], [6.02, 4.38, 40.24], [6.02, 0.13, 40.2], [6.02, 2.48, 40.2], [1.41, 4.38, 38.94], [1.41, 1.31, 38.18], [1.41, 4.39, 37.0], [6.02, 1.31, 36.96], [6.03, 3.2, 36.98], [6.03, 5.57, 36.98], [1.41, 1.31, 35.73], [1.41, 4.39, 35.04], [1.41, 1.32, 33.78], [6.01, 4.38, 33.79], [6.03, 0.12, 33.76], [6.02, 2.5, 33.81], [1.41, 4.38, 32.6], [1.41, 1.4, 31.86], [1.41, 4.48, 30.73], [6.02, 1.38, 30.64], [6.05, 3.28, 30.52], [6.05, 5.66, 30.65], [1.42, 1.3, 29.29]], "largest_force_eV_per_A": 0.069}, "notes_on_the_results": {"known_limit": "An outer plane is only partly filled on Cu₂CdGeTe₄(001) (which keeps Cu of a plane of Cu₂). Such a face's bare levels may be far from a real surface's, and so may the line-up where the crystals hardly bond. Against measurements of liquid metals on crystals with a gap, this method's works of separation did worse than predicting no change. They are those of ideal, clean faces, and can be many times the measured ones, above all on diamond, SiC and nitrides. Our DFT code often warns that a k-mesh, which is shifted off Γ, lacks the crystal's symmetry. For 107 bulk crystals with that warning, the HSE06 gaps were within 0.1 eV of VASP's. Its effect on the slabs is untested. ", "warnings": ["The Fermi level has reached r²SCAN's own conduction band, whose carriers hold it back, so the barriers are less sure. The edges are read just behind the relaxed atoms.", "The interface has rearranged, moving an atom of Cu in Cu₂CdGeTe₄ by 1.7 Å. The work includes that, and another search could end elsewhere."]}, "run_times": ["structure search with the learned potential PET-MAD and D3 (80 atoms): 140 s on 16 vCPUs (AMD EPYC).", "r²SCAN+rVV10 potentials and edges of a bulk crystal in our DFT code (8 atoms): 7 s on 16 vCPUs (AMD EPYC).", "HSE06 band edges of a bulk crystal in our DFT code (8 atoms): 37 s on 16 vCPUs (AMD EPYC).", "r²SCAN+rVV10 relaxation of a slab in our DFT code, 3 runs (32 to 80 atoms): 60 to 302 s each on 16 vCPUs (AMD EPYC).", "r²SCAN+rVV10 single point of a slab in our DFT code, 3 runs (32 to 80 atoms): 31 to 251 s each on 16 vCPUs (AMD EPYC, Intel Xeon)."]}